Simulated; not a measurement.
{"property": "nucleation of a metal on a surface: a small cluster, flat against heaped", "metal": "Pd", "atoms": 3, "substrate": "graphene", "series": ["Pd clusters on graphene, by the number of atoms", "Clusters of 3 atoms on graphene, by the metal", "Clusters of 3 Pd atoms, by the substrate"], "slab": "It's one free-standing layer. Its cell has 50 atoms.", "method": "Plane-wave PAW DFT, with a dipole correction, a 4×4 k-mesh and 0.05 eV of Gaussian smearing, from which the energies are extrapolated to none. r²SCAN+rVV10 (cutoff 450 eV) chose the structures. PBEsol (420 eV) and rev-vdW-DF2 (420 eV) relaxed those again wherever they give a value, with no wider search. Each of these has its own lattice constant. In the DFT code each final energy had a search for lower electronic states with collinear spins, which doesn't try every magnetic order. There is no spin–orbit, zero-point or thermal term, and no vibrations were calculated. The free atom is in each method's lowest state, which needn't be the real atom's.", "search": "The learned potentials PET-MAD-S v1.6.0 and PET-OMat-S v1.0.0 (with D3) and a third one relaxed 370 random, grown and altered starts, and any that split or came within 4.3 Å of its periodic image was dropped. r²SCAN+rVV10 at 450 eV on a 2×2 k-mesh shifted off Γ began to relax 18 of their low structures, and went on with 8, of which 3 had the full settings. A potential also chose some of the relaxations' steps, but every structure here ends on DFT's own forces (at most 0.06 eV/Å, or 0.08 in the other relaxed methods).", "definitions": "A cluster is heaped if an atom sits on top of others, or stands over 1.2 Å above one and clearly further from the slab, so an upright one counts. Any other is called flat, and can be tilted, puckered or even three-dimensional. Either may be a saddle. One under which a bond of the slab has parted counts apart, as reacted. Reactions, alloying and defects weren't searched for. But for their difference, the energies are of the lower of flat and heaped, and a positive binding is a gain.", "known_errors": "This method missed our own marks against measurements. In r²SCAN+rVV10, dimers' binding on metals had a median error of 47% (0.09 eV; always guessing the measured median gives 34%), too strong in 6 of 14, with the right sign in 10 of 11 changes over 0.1 eV. Lone atoms' binding, nearly all on metals, had a median error of 26% (0.53 eV; always guessing the measured median gives 15%), too strong in 21 of 26, with the right sign in 48 of 62 changes over 0.1 eV. Whether the flat cluster of six is the lower gave the observed wetting in 50 of 59 pairs, and wrongly said 'wets' in 9 and 'does not wet' in 0, while guessing that metals alone are wetted gets 50. No nitride, silica or passivated face was among these. A search of twice the effort from another seed, on 25 random pairs of this sort, ended over 0.1 eV lower for 8 of 129 structures and as much higher for 1 (by at most 1.2 eV, or 11% of that one's binding against free atoms). It found 6 forms that the first hadn't, and missed 3. With a denser mesh (and a metal one layer thicker) or a wider sheet, the binding per atom of 12 clusters of four against free atoms moved by at most 0.09 eV (2%). Heaped less flat moved by at most 0.11 eV (10% of its mean size), but for one case whose new search missed the lowest heap, by 2.0 eV.", "doubts": ["Bulk Pd is magnetic in r²SCAN+rVV10, which the real metal isn't."], "energies_eV": {"heaped less flat, for the whole cluster (positive if flat is lower)": {"r²SCAN+rVV10": 0.24, "PBEsol": 0.27, "rev-vdW-DF2": 0.17}, "binding per atom, against lone adatoms": {"r²SCAN+rVV10": 0.49, "PBEsol": 0.52, "rev-vdW-DF2": 0.45}, "binding of the last atom, against a lone adatom": {"r²SCAN+rVV10": 0.87, "PBEsol": 0.93, "rev-vdW-DF2": 0.8}, "energy per atom over the bulk metal": {"r²SCAN+rVV10": 2.44, "PBEsol": 2.38, "rev-vdW-DF2": 2.25}, "binding per atom, against free atoms": {"r²SCAN+rVV10": 2.0, "PBEsol": 2.06, "rev-vdW-DF2": 1.77}}, "agreement_on_the_sign": {"heaped less flat, for the whole cluster (positive if flat is lower)": "all 3 methods agree", "binding per atom, against lone adatoms": "all 3 methods agree"}, "structures_in_r²SCAN+rVV10": {"surface_cell_ang": [[12.27, 0.0], [6.14, 10.63]], "flat": {"shape": "planar", "raised_atoms": 0, "distances_between_neighbours_ang": [2.69, 2.69, 2.77], "each_atom's_nearest_in_the_slab_ang": ["C 2.15, C 2.28", "C 2.15, C 2.28", "C 2.13, C 2.22"], "heights_over_the_clean_slab's_highest_atom_but_H_ang": [2.34, 2.34, 2.34], "largest_move_of_a_slab_atom_but_H_ang": 0.39, "bader_charge_e": 0.37, "atoms'_Hirshfeld_moments_muB": [0.0, 0.0, 0.0], "moment_of_the_cell_muB": 0.0, "work_function_eV": 3.63, "binding_within_the_cluster_lifted_off_and_frozen_eV": 3.77, "binding_of_that_frozen_cluster_to_the_slab_eV": 2.24, "distance_to_its_periodic_image_ang": 9.5, "atoms_from_its_middle_ang": ["Pd 1.36 -0.82 0.00", "Pd -0.03 1.58 0.00", "Pd -1.33 -0.77 0.00"], "nearest_slab_atoms_ang": ["C -0.59 -0.34 -1.95", "C -0.58 1.11 -2.02", "C 0.68 -1.06 -2.02", "C -1.82 -1.05 -2.15", "C 0.67 1.82 -2.16", "C 1.91 -0.32 -2.16", "C 0.66 -2.47 -2.23", "C -1.81 1.81 -2.23", "C -1.80 -2.47 -2.27", "C -3.04 -0.33 -2.27", "C 0.66 3.23 -2.30", "C 3.13 -1.04 -2.30", "C 1.90 1.10 -2.23", "C 1.89 -3.17 -2.35", "C -1.80 3.22 -2.35", "C 3.12 -2.46 -2.37", "C -0.57 3.93 -2.37"]}, "heaped": {"shape": "planar", "raised_atoms": 1, "distances_between_neighbours_ang": [2.52, 2.58, 2.58], "each_atom's_nearest_in_the_slab_ang": ["C 4.59", "C 2.25, C 2.25", "C 2.24, C 2.26"], "heights_over_the_clean_slab's_highest_atom_but_H_ang": [4.5, 2.25, 2.25], "largest_move_of_a_slab_atom_but_H_ang": 0.12, "bader_charge_e": 0.18, "atoms'_Hirshfeld_moments_muB": [0.9, 0.5, 0.5], "moment_of_the_cell_muB": 2.0, "work_function_eV": 4.42, "binding_within_the_cluster_lifted_off_and_frozen_eV": 4.16, "binding_of_that_frozen_cluster_to_the_slab_eV": 1.61, "distance_to_its_periodic_image_ang": 9.8, "atoms_from_its_middle_ang": ["Pd -0.06 0.03 1.50", "Pd -0.59 -1.12 -0.75", "Pd 0.65 1.08 -0.75"], "nearest_slab_atoms_ang": ["C 0.04 1.40 -2.88", "C -1.19 -0.73 -2.88", "C 0.05 -1.45 -2.88", "C 1.28 0.68 -2.88", "C -1.20 0.69 -2.93", "C 0.04 2.83 -2.97", "C -2.42 -1.45 -2.97", "C 0.05 -2.87 -2.97", "C 1.29 -0.74 -2.93", "C 2.51 1.40 -2.97", "C 1.27 3.53 -3.01", "C -2.41 -2.86 -3.01", "C -1.18 -3.57 -3.01", "C 2.51 2.82 -3.01"]}}, "lone_adatom": {"binding_against_the_free_atom_eV": {"r²SCAN+rVV10": 1.51, "PBEsol": 1.54, "rev-vdW-DF2": 1.32}, "in_r²SCAN+rVV10": {"each_atom's_nearest_in_the_slab_ang": ["C 2.15, C 2.17"], "heights_over_the_clean_slab's_highest_atom_but_H_ang": [2.18], "largest_move_of_a_slab_atom_but_H_ang": 0.14, "bader_charge_e": 0.19, "atoms'_Hirshfeld_moments_muB": [0.0], "moment_of_the_cell_muB": 0.0, "work_function_eV": 3.79}}, "free_atom's_unpaired_electrons": {"r²SCAN+rVV10": 0.0, "PBEsol": 0.0, "rev-vdW-DF2": 0.0}, "bulk_metal_cohesive_energy_eV": {"r²SCAN+rVV10": 4.44, "PBEsol": 4.44, "rev-vdW-DF2": 4.02}, "clean_slab_in_r²SCAN+rVV10": {"work_function_eV": 4.27}, "other_runs": "Those of the lone adatom, the clean slab and the other references are in this pair's record of two atoms, and each smaller cluster's in its own.", "run_times": ["relaxations with a learned potential, and not DFT, 4 runs (53 atoms): 1 to 14 s each on one shared H100.", "search for a cluster's structures on the learned potential PET-MAD-S v1.6.0 (53 atoms): 117 s on 8 vCPUs (Intel Xeon).", "search for a cluster's structures on the learned potential PET-OMat-S v1.0.0 (53 atoms): 147 s on 8 vCPUs (Intel Xeon).", "r²SCAN+rVV10 points of a first look at a cluster, in the DFT code, 6 runs (53 atoms): 40 to 57 s each on 8 vCPUs (AMD EPYC).", "r²SCAN+rVV10 points of a first look at a cluster (first steps chosen on PET-MAD-S v1.6.0, corrected to them), in the DFT code, 6 runs (53 atoms): 52 to 109 s each on 8 vCPUs (AMD EPYC).", "r²SCAN+rVV10 points of a first look at a cluster (first steps chosen on PET-OMat-S v1.0.0, corrected to them), in the DFT code, 6 runs (53 atoms): 51 to 70 s each on 8 vCPUs (AMD EPYC).", "r²SCAN+rVV10 points that relax a cluster, in the DFT code, 2 runs (53 atoms): 12 to 99 s each on 8 vCPUs (AMD EPYC).", "r²SCAN+rVV10 points that relax a cluster (first steps chosen on PET-OMat-S v1.0.0, corrected to them), in the DFT code (53 atoms): 76 s on 8 vCPUs (AMD EPYC).", "r²SCAN+rVV10 points that relax a cluster (first steps chosen on PET-MAD-S v1.6.0, corrected to them), in the DFT code, 4 runs (53 atoms): 32 to 59 s each on 8 vCPUs (AMD EPYC).", "r²SCAN+rVV10 points that relax a cluster, with the search for lower states, in the DFT code (53 atoms): 134 s on 16 vCPUs (AMD EPYC).", "r²SCAN+rVV10 points that relax a cluster, with the search for lower states (first steps chosen on PET-MAD-S v1.6.0, corrected to them), in the DFT code, 2 runs (53 atoms): 206 to 210 s each on 16 vCPUs (AMD EPYC).", "PBEsol points that relax a cluster, with the search for lower states, in the DFT code (53 atoms): 181 s on 16 vCPUs (AMD EPYC 9755).", "rev-vdW-DF2 points that relax a cluster, with the search for lower states, in the DFT code (53 atoms): 102 s on 16 vCPUs (AMD EPYC).", "r²SCAN+rVV10 single points of a cluster lifted off its slab, with the search for lower states, in the DFT code, 2 runs (3 atoms): 109 to 175 s each on 8 vCPUs (AMD EPYC).", "PBEsol points that relax a cluster, with the search for lower states (first steps chosen on PET-MAD-S v1.6.0, corrected to them), in the DFT code (53 atoms): 116 s on 16 vCPUs (AMD EPYC).", "rev-vdW-DF2 points that relax a cluster, with the search for lower states (first steps chosen on PET-MAD-S v1.6.0, corrected to them), in the DFT code (53 atoms): 279 s on 16 vCPUs (AMD EPYC 9755)."]}